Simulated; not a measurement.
{"formula": "GdYO3", "space_group": "Pnma", "property": "surface energy and band edges", "of": {"face": "(0 1 2)", "terminations": ["O, with 2 Gd at 0.19 Å beneath it as cut", "O, with YO at 0.46 Å beneath it as cut"]}, "method": {"name": "r²SCAN on a slab", "program": "dft"}, "notes": ["The cut isn't flat, but goes round some atoms.", "The cut breaks 11.1 Y–O (2.21 to 2.65 Å) and 9.3 Gd–O (2.24 to 2.41 Å) bonds per nm², for the two new faces together.", "The slab's two sides differ, so its energy and stress are their means, and any pair of numbers is in the order of the terminations.", "The slab is bare and stoichiometric. A learned potential (PET-OMat, with Tb for Gd) chose its cut.", "The remaining notes are on the crystal's structure and ground state.", "The gap in r²SCAN is typically 20 to 30% too narrow, by our tests.", "r²SCAN can choose the wrong magnetic order, or give one to a crystal that really has none."], "caution": "Some of these results are doubtful; see the notes after them.", "values": {"mean_surface_energy_J_per_m2": null, "ionisation_energy_eV": null, "electron_affinity_eV": null}, "structure": {"cell": {"a": 5.936, "b": 8.649, "c": 5.686}, "sites": [["Y", "4c", 0.0511, 0.25, 0.4764], ["Gd", "4a", 0, 0, 0], ["O", "4c", 0.4067, 0.25, 0.6604], ["O", "8d", 0.1904, 0.588, 0.6875]], "relaxed_in": "r²SCAN", "starting_structure": "a guess, made by putting other elements into a known structure and scaling its cell", "slab": {"atoms": 120, "thickness_A": 16.2, "surface_cell": {"a": 5.94, "b": 18.21, "gamma": 90.0}}}, "ground_state": {"method": "r²SCAN", "program": "dft", "energy_above_hull_meV_per_atom": 132, "magnetic_order": "antiferromagnetic"}, "notes_on_the_results": {"notes": ["As cut, the slab has an electric field inside, from a polar cut or from charge that passes between its sides, and it wasn't relaxed. Another termination of this face needn't have one. Such a field tilts a slab's levels, and makes its energy depend on its thickness. So its figures are unreliable, and none is given as a value.", "The remaining notes are on the crystal's structure and ground state.", "Another structure of this formula, one built by analogy with a form of GdErO₃, in space group C2, lies 128 meV per atom below the crystal."], "on_the_method": {"known_error": "None applies, since it gives no value."}}, "run_times": {"this_property": ["The learned potential PET-OMat, first guess at the structure, which DFT may not use (20 atoms): 8 s on 4 vCPUs (AMD EPYC).", "The learned potential PET-OMat, screening and relaxations of candidate slabs, 2 runs (at most 96 atoms): 99 s (1 face) and 7.7 min (12 faces) on 16 vCPUs (AMD EPYC).", "r²SCAN single point, 7 runs (spin-polarised): from 23 s (20 atoms, 72 k-points) to 8.3 min (120 atoms, 8 k-points, cell with vacuum) on 16 vCPUs, summing to 24 min.", "r²SCAN single point, 2 runs (120 atoms, 30 k-points, spin-polarised, cell with vacuum): 12 to 18 min each on 32 vCPUs (AMD EPYC).", "r²SCAN relaxation in a fixed cell, 2 runs (3 k-points, spin-polarised, cell with vacuum): 2.8 min (120 atoms, 9 steps) and 3.2 min (80 atoms, 17 steps) on 16 vCPUs.", "r²SCAN single point with band energies (120 atoms, 8 k-points, bands at 13 k-points, spin-polarised, cell with vacuum): 8.5 min on 16 vCPUs (AMD EPYC).", "r²SCAN single point with band energies (20 atoms, 24 k-points, bands at 1 k-point, spin-polarised): 23 s on 4 vCPUs (AMD EPYC).", "HSE06 single point with band energies (20 atoms, 24 k-points, bands at 4 k-points, spin-polarised): 59 s on 16 vCPUs (AMD EPYC).", "HSE06 single point (80 atoms, 3 k-points, spin-polarised, cell with vacuum): 7.6 min on 16 vCPUs (AMD EPYC).", "Together these used 31 vCPU-hours.", "These runs were for 3 cuts of its faces together."]}}